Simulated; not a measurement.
{"series": "Thermal ALD from Ru(acac)3 and O3", "what_changes": "the film or its face", "about": "These values are gathered from the members' own records, and the series may have further members that aren't given here. A pair of members is compared in the methods that have both. The methods disagree on it if two put it in opposite orders, each by more than any stated margin, and it's otherwise too close to tell if one is within that margin. Signs are counted likewise. A percentage is null where the mean size is within the margin. Agreement between methods doesn't show that they're right.", "quantities": [{"quantity": "the lowest temperature at which the film grows, limited or not, in K", "methods_and_checks": ["Our own mean-field simulations of thermal ALD on one face of the film, every 25 °C from 50 to 650 °C, with rate constants from plane-wave DFT: rev-vdW-DF2's structures and vibrations, and each functional's single points. Doses are 10 Pa of the precursor for 2 s and 100 Pa of each co-reactant for 10 s. optB88-vdW is close kin to rev-vdW-DF2, and RPBE has no dispersion, which can give a molecule a false barrier to landing. The model has only the film's own surface and buries free carbon only where a quantity says so, so it can miss the decomposition that ends a real window. It assumes that by-products never return, so that an uphill cycle can run, that a dose of Si or B limits itself, and that just one layer of a compound film can react in a cycle, and mixes freely. It also assumes that H and a co-reactant's own species don't crowd the precursor's, though in DFT's layers they do. Many windows rest on that, so a note gives rev-vdW-DF2's value with shared crowding where it differs. Each cycle has its own list of steps, whose choice can change a carbon-bearing precursor's growth hundreds of times, and decide whether there is any. A full layer can jam, since a step's products need their whole size in it, which can give a false lack of growth. Growth can be very sensitive to those sizes: making one residue 7% smaller cut one cycle's a hundredfold, and giving fragments that differ only in H their own sizes, in place of one, moved some onsets by over 200 K, in several functionals alike. Growth counts as the film's where it's near its composition, the precursor doesn't go on depositing with its residues, and no one foreign solid stays favoured, with over one atom a nm² of its foreign elements on the face, through all the doses (in unlimited growth, the precursor's) of the last cycle, or of most of the last ones where they swing. One usually is after some dose, so a real film may be impure. Growth doesn't count as self-limited where a longer dose of the precursor, or of a co-reactant with Al or Zn, was found to raise the deposit steeply, to several layers. All four functionals put every checked deposition from a halide, a carbonyl or RuO4 too far uphill, by about half of its enthalpy's mean size, so a lack of growth, or etching, may be false even where they agree. This model missed our pass mark against published processes (70% of each outcome right, and temperatures within 50 K, better than guessing their median and 75% in order). So did an earlier version, whose cases guided its changes. It ran at its own doses, on flat faces, and is fitted to no case, but wasn't built blind to any. Growth counted, self-limited or not, at any temperature that the paper tried, unless one foreign solid stayed favoured. The figures are rev-vdW-DF2's. Its new cases are too few for a pass. Of 6 processes that grew the metal, it grew it in 3, but all of those are just old cases with one more dose. In 6 that grew an oxide or a nitride, it grew no metal, but nothing else either. For 7 precursors, its temperatures of decomposition were a mean 219 K from the published ones (42% of the absolute temperature; +162 K with its sign), or 120 K (23%; +40 K) if their carbon can become graphite, against 85 K for guessing their median. Many of the published ones are only upper bounds, and one is disputed. On the old cases, which are no test of the changes, it grew the metal in 19 of the 24 that did (RPBE in 4, and rev-vdW-DF2 in 2 if every adsorbate crowds every other), and wrongly in 3 of the 11 that didn't. It was off by 78 K (16%; +58 K) in 18 lowest reported temperatures of growth, against 47 K for guessing, and by 267 K (50%; +255 K) in 8 of decomposition, or 126 K (24%; +37 K) with graphite, against 86 K. Temperatures outside 50 to 650 °C count as those ends, and without graphite 9 of the 15 precursors didn't decompose below 650 °C. Most of the processes that grew the metal burn the ligands of Ru, Rh or Ir, and none confirms the model's growth from a chloride, or of a silicide or an aluminide. The model also missed our pass mark on published processes for Co, Cu, Ni, Pt, W and four nitrides, with no silicide or aluminide among them. They were listed beforehand, but the model was then changed after runs on closely related cycles, and a few weren't calculated. In rev-vdW-DF2 it grew the metal in 13 of 15 that did (7 if every adsorbate crowds every other, and 4 in RPBE), though two of those were only a Cu precursor's own decomposition. The count stayed at 13 until more of nitrogen's steps were added, which made it 14, but that came after these results had been seen, so the gain is no test. It grew the metal in just 2 of 12 more that had been set aside as poorer tests. It grew a conducting nitride in 2 of 10 that did, and only from 450 °C. Of 28 that gave an oxide, another nitride or nothing, it wrongly grew the conductor in 11 (4 with that crowding), and nothing in 14. With O₂ or O₃ as the only co-reactant, all 12 processes of Co, Cu, Ni and W really gave oxides, but it gave the metal in 7. It was off by a mean 122 K (23% of the absolute temperature; +89 K with its sign) in 11 lowest reported temperatures of growth, most of all on the nitrides, against 79 K for guessing their median. In 11 temperatures of decomposition, many only bounds and none on Cu or Ni, it was off by 264 K (51%; +264 K), or 135 K (26%; +84 K) with graphite, against 66 K. Those figures count as 650 °C the 2 that didn't grow below that, and the 7 that didn't decompose (1 with graphite)."], "members": [{"member": "Ru(0001)", "note": "None up to 923 K in RPBE. With shared crowding, none. The cycles already deposit from 423 K in rev-vdW-DF2 (solid RuO2), 448 K in r²SCAN+rVV10 (solid RuO2) and 448 K in optB88-vdW (solid RuO2), and only the favouring of that solid keeps this from counting. How much of it would form wasn't calculated. At 300 °C rev-vdW-DF2 favours solid C after Ru(acac)3, by 0.80 eV an atom; and RuO2 after O3, by 0.80 eV an atom. The model keeps such atoms on top, for another dose to remove, so a real film may be less pure, or that solid. The precursor's carbon has no sink in the model's main runs, so any that stays shuts the face, and limits the growth by assumption. A lack of deposition by the precursor alone, or a window's upper end, is therefore no sign that it's stable. In the other limit, if its carbon can also become graphite with no barrier, which may be too easy, the precursor alone first goes on depositing at 175 °C in rev-vdW-DF2. Only bare C atoms and chains become graphite, so any other fragments can jam the face, and delay that by over 100 K. Up to 400 °C the film is etched as RuO4 in only some functionals (350 to 400 °C in RPBE), so that may be their error.", "rev-vdW-DF2": 448.0, "r²SCAN+rVV10": 473.0, "optB88-vdW": 473.0}, {"member": "Ru(10-11)", "note": "With shared crowding, none. The cycles already deposit from 423 K in optB88-vdW (solid RuO2), and only the favouring of that solid keeps this from counting. How much of it would form wasn't calculated. At 300 °C rev-vdW-DF2 favours solid C after Ru(acac)3, by 0.55 eV an atom; and RuO2 after O3, by 0.71 eV an atom. The model keeps such atoms on top, for another dose to remove, so a real film may be less pure, or that solid. As the precursor lands, a ligand already lets go of much of its hold on the metal, so its binding includes that, and its first barriers aren't those of the whole molecule. Whether a search finds such a form is partly chance, and can make similar precursors' binding differ by over 2 eV. The precursor's carbon has no sink in the model's main runs, so any that stays shuts the face, and limits the growth by assumption. A lack of deposition by the precursor alone, or a window's upper end, is therefore no sign that it's stable. In the other limit, if its carbon can also become graphite with no barrier, which may be too easy, the precursor alone first goes on depositing at 175 °C in rev-vdW-DF2. Only bare C atoms and chains become graphite, so any other fragments can jam the face, and delay that by over 100 K. RuO3 leaves as fast as its vapour pressure in the model allows at 650 °C in r²SCAN+rVV10. That rate is an upper bound, and the pressure can be several powers of ten off, so any etching, onset or end of growth there is unsure. Up to 400 °C the film is etched as RuO4 in only some functionals (350 to 400 °C in RPBE), so that may be their error. Near or below the simulated amounts of O*, DFT's layers rebuild the face or react, so their saturation is unsure, and a real face may go on reacting.", "rev-vdW-DF2": 448.0, "r²SCAN+rVV10": 473.0, "optB88-vdW": 448.0, "RPBE": 448.0}, {"member": "Ru(10-15)", "note": "With shared crowding, none. At 300 °C rev-vdW-DF2 favours solid C after Ru(acac)3, by 0.52 eV an atom; and RuO2 after O3, by 0.68 eV an atom. The model keeps such atoms on top, for another dose to remove, so a real film may be less pure, or that solid. In the model all sites are alike, and each fragment and top has the best place that was found, so on this face every site can act as the step's edge, and the terraces have no paths of their own. As the precursor lands, a ligand already lets go of much of its hold on the metal, so its binding includes that, and its first barriers aren't those of the whole molecule. Whether a search finds such a form is partly chance, and can make similar precursors' binding differ by over 2 eV. The precursor's carbon has no sink in the model's main runs, so any that stays shuts the face, and limits the growth by assumption. A lack of deposition by the precursor alone, or a window's upper end, is therefore no sign that it's stable. In the other limit, if its carbon can also become graphite with no barrier, which may be too easy, the precursor alone first goes on depositing at 250 °C in rev-vdW-DF2. Only bare C atoms and chains become graphite, so any other fragments can jam the face, and delay that by over 100 K. RuO2 or RuO3 leaves as fast as its vapour pressure in the model allows at 550 to 650 °C in rev-vdW-DF2; 600 to 650 °C in r²SCAN+rVV10; 525 to 650 °C in optB88-vdW; 400 to 600 °C in RPBE. That rate is an upper bound, and the pressure can be several powers of ten off, so any etching, onset or end of growth there is unsure. Up to 400 °C the film is etched as RuO4 in only some functionals (250 to 400 °C in RPBE), so that may be their error. Near or below the simulated amounts of O*, DFT's layers rebuild the face or react, so their saturation is unsure, and a real face may go on reacting.", "rev-vdW-DF2": 473.0, "r²SCAN+rVV10": 423.0, "optB88-vdW": 498.0, "RPBE": 448.0}], "agreement": {"margin": 25.0, "all methods but RPBE": {"on_each_member's_sign": {"agree": 3, "disagree": 0}, "on_each_pair's_order": {"agree": 0, "disagree": 1, "too_close_to_tell": 2}}, "all methods": {"on_each_member's_sign": {"agree": 3, "disagree": 0}, "on_each_pair's_order": {"agree": 0, "disagree": 1, "too_close_to_tell": 2}}, "r²SCAN+rVV10 against rev-vdW-DF2": {"on_each_member's_sign": {"agree": 3, "disagree": 0}, "on_each_pair's_order": {"agree": 0, "disagree": 0, "too_close_to_tell": 3}, "mean_difference": 0.0, "mean_absolute_difference_as_percent_of_the_mean_size": 7.3, "mean_absolute_difference_in_changes_between_members_as_percent_of_their_mean_size": null}, "optB88-vdW against rev-vdW-DF2": {"on_each_member's_sign": {"agree": 3, "disagree": 0}, "on_each_pair's_order": {"agree": 0, "disagree": 0, "too_close_to_tell": 3}, "mean_difference": 16.7, "mean_absolute_difference_as_percent_of_the_mean_size": 3.7, "mean_absolute_difference_in_changes_between_members_as_percent_of_their_mean_size": null}, "RPBE against rev-vdW-DF2": {"on_each_member's_sign": {"agree": 2, "disagree": 0}, "on_each_pair's_order": {"agree": 0, "disagree": 0, "too_close_to_tell": 1}, "mean_difference": -12.5, "mean_absolute_difference_as_percent_of_the_mean_size": 2.7, "mean_absolute_difference_in_changes_between_members_as_percent_of_their_mean_size": null}}}, {"quantity": "the lowest temperature at which one dose of the precursor by itself leaves a C atom a nm² in broken ligands, in K", "methods_and_checks": ["Our own mean-field simulations of thermal ALD on one face of the film, every 25 °C from 50 to 650 °C, with rate constants from plane-wave DFT: rev-vdW-DF2's structures and vibrations, and each functional's single points. Doses are 10 Pa of the precursor for 2 s and 100 Pa of each co-reactant for 10 s. optB88-vdW is close kin to rev-vdW-DF2, and RPBE has no dispersion, which can give a molecule a false barrier to landing. The model has only the film's own surface and buries free carbon only where a quantity says so, so it can miss the decomposition that ends a real window. It assumes that by-products never return, so that an uphill cycle can run, that a dose of Si or B limits itself, and that just one layer of a compound film can react in a cycle, and mixes freely. It also assumes that H and a co-reactant's own species don't crowd the precursor's, though in DFT's layers they do. Many windows rest on that, so a note gives rev-vdW-DF2's value with shared crowding where it differs. Each cycle has its own list of steps, whose choice can change a carbon-bearing precursor's growth hundreds of times, and decide whether there is any. A full layer can jam, since a step's products need their whole size in it, which can give a false lack of growth. Growth can be very sensitive to those sizes: making one residue 7% smaller cut one cycle's a hundredfold, and giving fragments that differ only in H their own sizes, in place of one, moved some onsets by over 200 K, in several functionals alike. Growth counts as the film's where it's near its composition, the precursor doesn't go on depositing with its residues, and no one foreign solid stays favoured, with over one atom a nm² of its foreign elements on the face, through all the doses (in unlimited growth, the precursor's) of the last cycle, or of most of the last ones where they swing. One usually is after some dose, so a real film may be impure. Growth doesn't count as self-limited where a longer dose of the precursor, or of a co-reactant with Al or Zn, was found to raise the deposit steeply, to several layers. All four functionals put every checked deposition from a halide, a carbonyl or RuO4 too far uphill, by about half of its enthalpy's mean size, so a lack of growth, or etching, may be false even where they agree. This model missed our pass mark against published processes (70% of each outcome right, and temperatures within 50 K, better than guessing their median and 75% in order). So did an earlier version, whose cases guided its changes. It ran at its own doses, on flat faces, and is fitted to no case, but wasn't built blind to any. Growth counted, self-limited or not, at any temperature that the paper tried, unless one foreign solid stayed favoured. The figures are rev-vdW-DF2's. Its new cases are too few for a pass. Of 6 processes that grew the metal, it grew it in 3, but all of those are just old cases with one more dose. In 6 that grew an oxide or a nitride, it grew no metal, but nothing else either. For 7 precursors, its temperatures of decomposition were a mean 219 K from the published ones (42% of the absolute temperature; +162 K with its sign), or 120 K (23%; +40 K) if their carbon can become graphite, against 85 K for guessing their median. Many of the published ones are only upper bounds, and one is disputed. On the old cases, which are no test of the changes, it grew the metal in 19 of the 24 that did (RPBE in 4, and rev-vdW-DF2 in 2 if every adsorbate crowds every other), and wrongly in 3 of the 11 that didn't. It was off by 78 K (16%; +58 K) in 18 lowest reported temperatures of growth, against 47 K for guessing, and by 267 K (50%; +255 K) in 8 of decomposition, or 126 K (24%; +37 K) with graphite, against 86 K. Temperatures outside 50 to 650 °C count as those ends, and without graphite 9 of the 15 precursors didn't decompose below 650 °C. Most of the processes that grew the metal burn the ligands of Ru, Rh or Ir, and none confirms the model's growth from a chloride, or of a silicide or an aluminide. The model also missed our pass mark on published processes for Co, Cu, Ni, Pt, W and four nitrides, with no silicide or aluminide among them. They were listed beforehand, but the model was then changed after runs on closely related cycles, and a few weren't calculated. In rev-vdW-DF2 it grew the metal in 13 of 15 that did (7 if every adsorbate crowds every other, and 4 in RPBE), though two of those were only a Cu precursor's own decomposition. The count stayed at 13 until more of nitrogen's steps were added, which made it 14, but that came after these results had been seen, so the gain is no test. It grew the metal in just 2 of 12 more that had been set aside as poorer tests. It grew a conducting nitride in 2 of 10 that did, and only from 450 °C. Of 28 that gave an oxide, another nitride or nothing, it wrongly grew the conductor in 11 (4 with that crowding), and nothing in 14. With O₂ or O₃ as the only co-reactant, all 12 processes of Co, Cu, Ni and W really gave oxides, but it gave the metal in 7. It was off by a mean 122 K (23% of the absolute temperature; +89 K with its sign) in 11 lowest reported temperatures of growth, most of all on the nitrides, against 79 K for guessing their median. In 11 temperatures of decomposition, many only bounds and none on Cu or Ni, it was off by 264 K (51%; +264 K), or 135 K (26%; +84 K) with graphite, against 66 K. Those figures count as 650 °C the 2 that didn't grow below that, and the 7 that didn't decompose (1 with graphite)."], "members": [{"member": "Ru(0001)", "note": "None up to 923 K in RPBE. Perhaps lower in rev-vdW-DF2, r²SCAN+rVV10 and optB88-vdW. The precursor's carbon has no sink in the model's main runs, so any that stays shuts the face, and limits the growth by assumption. A lack of deposition by the precursor alone, or a window's upper end, is therefore no sign that it's stable. In the other limit, if its carbon can also become graphite with no barrier, which may be too easy, the precursor alone first goes on depositing at 175 °C in rev-vdW-DF2. Only bare C atoms and chains become graphite, so any other fragments can jam the face, and delay that by over 100 K.", "rev-vdW-DF2": 323.0, "r²SCAN+rVV10": 323.0, "optB88-vdW": 323.0}, {"member": "Ru(10-11)", "note": "Perhaps lower in rev-vdW-DF2, r²SCAN+rVV10, optB88-vdW and RPBE. As the precursor lands, a ligand already lets go of much of its hold on the metal, so its binding includes that, and its first barriers aren't those of the whole molecule. Whether a search finds such a form is partly chance, and can make similar precursors' binding differ by over 2 eV. The precursor's carbon has no sink in the model's main runs, so any that stays shuts the face, and limits the growth by assumption. A lack of deposition by the precursor alone, or a window's upper end, is therefore no sign that it's stable. In the other limit, if its carbon can also become graphite with no barrier, which may be too easy, the precursor alone first goes on depositing at 175 °C in rev-vdW-DF2. Only bare C atoms and chains become graphite, so any other fragments can jam the face, and delay that by over 100 K. Near or below the simulated amounts of O*, DFT's layers rebuild the face or react, so their saturation is unsure, and a real face may go on reacting.", "rev-vdW-DF2": 323.0, "r²SCAN+rVV10": 323.0, "optB88-vdW": 323.0, "RPBE": 323.0}, {"member": "Ru(10-15)", "note": "Perhaps lower in rev-vdW-DF2, r²SCAN+rVV10, optB88-vdW and RPBE. In the model all sites are alike, and each fragment and top has the best place that was found, so on this face every site can act as the step's edge, and the terraces have no paths of their own. As the precursor lands, a ligand already lets go of much of its hold on the metal, so its binding includes that, and its first barriers aren't those of the whole molecule. Whether a search finds such a form is partly chance, and can make similar precursors' binding differ by over 2 eV. The precursor's carbon has no sink in the model's main runs, so any that stays shuts the face, and limits the growth by assumption. A lack of deposition by the precursor alone, or a window's upper end, is therefore no sign that it's stable. In the other limit, if its carbon can also become graphite with no barrier, which may be too easy, the precursor alone first goes on depositing at 250 °C in rev-vdW-DF2. Only bare C atoms and chains become graphite, so any other fragments can jam the face, and delay that by over 100 K. Near or below the simulated amounts of O*, DFT's layers rebuild the face or react, so their saturation is unsure, and a real face may go on reacting.", "rev-vdW-DF2": 323.0, "r²SCAN+rVV10": 323.0, "optB88-vdW": 323.0, "RPBE": 323.0}], "agreement": {"margin": 25.0, "all methods but RPBE": {"on_each_member's_sign": {"agree": 3, "disagree": 0}, "on_each_pair's_order": {"agree": 0, "disagree": 0, "too_close_to_tell": 3}}, "all methods": {"on_each_member's_sign": {"agree": 3, "disagree": 0}, "on_each_pair's_order": {"agree": 0, "disagree": 0, "too_close_to_tell": 3}}, "r²SCAN+rVV10 against rev-vdW-DF2": {"on_each_member's_sign": {"agree": 3, "disagree": 0}, "on_each_pair's_order": {"agree": 0, "disagree": 0, "too_close_to_tell": 3}, "mean_difference": 0.0, "mean_absolute_difference_as_percent_of_the_mean_size": 0.0, "mean_absolute_difference_in_changes_between_members_as_percent_of_their_mean_size": null}, "optB88-vdW against rev-vdW-DF2": {"on_each_member's_sign": {"agree": 3, "disagree": 0}, "on_each_pair's_order": {"agree": 0, "disagree": 0, "too_close_to_tell": 3}, "mean_difference": 0.0, "mean_absolute_difference_as_percent_of_the_mean_size": 0.0, "mean_absolute_difference_in_changes_between_members_as_percent_of_their_mean_size": null}, "RPBE against rev-vdW-DF2": {"on_each_member's_sign": {"agree": 2, "disagree": 0}, "on_each_pair's_order": {"agree": 0, "disagree": 0, "too_close_to_tell": 1}, "mean_difference": 0.0, "mean_absolute_difference_as_percent_of_the_mean_size": 0.0, "mean_absolute_difference_in_changes_between_members_as_percent_of_their_mean_size": null}}}, {"quantity": "the lowest temperature at which the precursor by itself goes on depositing if its carbon can also become graphite with no barrier, in K", "methods_and_checks": ["Our own mean-field simulations of thermal ALD on one face of the film, every 25 °C from 50 to 650 °C, with rate constants from plane-wave DFT: rev-vdW-DF2's structures and vibrations, and each functional's single points. Doses are 10 Pa of the precursor for 2 s and 100 Pa of each co-reactant for 10 s. optB88-vdW is close kin to rev-vdW-DF2, and RPBE has no dispersion, which can give a molecule a false barrier to landing. The model has only the film's own surface and buries free carbon only where a quantity says so, so it can miss the decomposition that ends a real window. It assumes that by-products never return, so that an uphill cycle can run, that a dose of Si or B limits itself, and that just one layer of a compound film can react in a cycle, and mixes freely. It also assumes that H and a co-reactant's own species don't crowd the precursor's, though in DFT's layers they do. Many windows rest on that, so a note gives rev-vdW-DF2's value with shared crowding where it differs. Each cycle has its own list of steps, whose choice can change a carbon-bearing precursor's growth hundreds of times, and decide whether there is any. A full layer can jam, since a step's products need their whole size in it, which can give a false lack of growth. Growth can be very sensitive to those sizes: making one residue 7% smaller cut one cycle's a hundredfold, and giving fragments that differ only in H their own sizes, in place of one, moved some onsets by over 200 K, in several functionals alike. Growth counts as the film's where it's near its composition, the precursor doesn't go on depositing with its residues, and no one foreign solid stays favoured, with over one atom a nm² of its foreign elements on the face, through all the doses (in unlimited growth, the precursor's) of the last cycle, or of most of the last ones where they swing. One usually is after some dose, so a real film may be impure. Growth doesn't count as self-limited where a longer dose of the precursor, or of a co-reactant with Al or Zn, was found to raise the deposit steeply, to several layers. All four functionals put every checked deposition from a halide, a carbonyl or RuO4 too far uphill, by about half of its enthalpy's mean size, so a lack of growth, or etching, may be false even where they agree. This model missed our pass mark against published processes (70% of each outcome right, and temperatures within 50 K, better than guessing their median and 75% in order). So did an earlier version, whose cases guided its changes. It ran at its own doses, on flat faces, and is fitted to no case, but wasn't built blind to any. Growth counted, self-limited or not, at any temperature that the paper tried, unless one foreign solid stayed favoured. The figures are rev-vdW-DF2's. Its new cases are too few for a pass. Of 6 processes that grew the metal, it grew it in 3, but all of those are just old cases with one more dose. In 6 that grew an oxide or a nitride, it grew no metal, but nothing else either. For 7 precursors, its temperatures of decomposition were a mean 219 K from the published ones (42% of the absolute temperature; +162 K with its sign), or 120 K (23%; +40 K) if their carbon can become graphite, against 85 K for guessing their median. Many of the published ones are only upper bounds, and one is disputed. On the old cases, which are no test of the changes, it grew the metal in 19 of the 24 that did (RPBE in 4, and rev-vdW-DF2 in 2 if every adsorbate crowds every other), and wrongly in 3 of the 11 that didn't. It was off by 78 K (16%; +58 K) in 18 lowest reported temperatures of growth, against 47 K for guessing, and by 267 K (50%; +255 K) in 8 of decomposition, or 126 K (24%; +37 K) with graphite, against 86 K. Temperatures outside 50 to 650 °C count as those ends, and without graphite 9 of the 15 precursors didn't decompose below 650 °C. Most of the processes that grew the metal burn the ligands of Ru, Rh or Ir, and none confirms the model's growth from a chloride, or of a silicide or an aluminide. The model also missed our pass mark on published processes for Co, Cu, Ni, Pt, W and four nitrides, with no silicide or aluminide among them. They were listed beforehand, but the model was then changed after runs on closely related cycles, and a few weren't calculated. In rev-vdW-DF2 it grew the metal in 13 of 15 that did (7 if every adsorbate crowds every other, and 4 in RPBE), though two of those were only a Cu precursor's own decomposition. The count stayed at 13 until more of nitrogen's steps were added, which made it 14, but that came after these results had been seen, so the gain is no test. It grew the metal in just 2 of 12 more that had been set aside as poorer tests. It grew a conducting nitride in 2 of 10 that did, and only from 450 °C. Of 28 that gave an oxide, another nitride or nothing, it wrongly grew the conductor in 11 (4 with that crowding), and nothing in 14. With O₂ or O₃ as the only co-reactant, all 12 processes of Co, Cu, Ni and W really gave oxides, but it gave the metal in 7. It was off by a mean 122 K (23% of the absolute temperature; +89 K with its sign) in 11 lowest reported temperatures of growth, most of all on the nitrides, against 79 K for guessing their median. In 11 temperatures of decomposition, many only bounds and none on Cu or Ni, it was off by 264 K (51%; +264 K), or 135 K (26%; +84 K) with graphite, against 66 K. Those figures count as 650 °C the 2 that didn't grow below that, and the 7 that didn't decompose (1 with graphite)."], "members": [{"member": "Ru(0001)", "note": "No temperature can be given in RPBE. The precursor's carbon has no sink in the model's main runs, so any that stays shuts the face, and limits the growth by assumption. A lack of deposition by the precursor alone, or a window's upper end, is therefore no sign that it's stable. In the other limit, if its carbon can also become graphite with no barrier, which may be too easy, the precursor alone first goes on depositing at 175 °C in rev-vdW-DF2. Only bare C atoms and chains become graphite, so any other fragments can jam the face, and delay that by over 100 K.", "rev-vdW-DF2": 448.0, "r²SCAN+rVV10": 498.0, "optB88-vdW": 448.0}, {"member": "Ru(10-11)", "note": "No temperature can be given in RPBE. As the precursor lands, a ligand already lets go of much of its hold on the metal, so its binding includes that, and its first barriers aren't those of the whole molecule. Whether a search finds such a form is partly chance, and can make similar precursors' binding differ by over 2 eV. The precursor's carbon has no sink in the model's main runs, so any that stays shuts the face, and limits the growth by assumption. A lack of deposition by the precursor alone, or a window's upper end, is therefore no sign that it's stable. In the other limit, if its carbon can also become graphite with no barrier, which may be too easy, the precursor alone first goes on depositing at 175 °C in rev-vdW-DF2. Only bare C atoms and chains become graphite, so any other fragments can jam the face, and delay that by over 100 K. Near or below the simulated amounts of O*, DFT's layers rebuild the face or react, so their saturation is unsure, and a real face may go on reacting.", "rev-vdW-DF2": 448.0, "r²SCAN+rVV10": 473.0, "optB88-vdW": 448.0}, {"member": "Ru(10-15)", "note": "No temperature can be given in RPBE. With shared crowding, 548 K. In the model all sites are alike, and each fragment and top has the best place that was found, so on this face every site can act as the step's edge, and the terraces have no paths of their own. As the precursor lands, a ligand already lets go of much of its hold on the metal, so its binding includes that, and its first barriers aren't those of the whole molecule. Whether a search finds such a form is partly chance, and can make similar precursors' binding differ by over 2 eV. The precursor's carbon has no sink in the model's main runs, so any that stays shuts the face, and limits the growth by assumption. A lack of deposition by the precursor alone, or a window's upper end, is therefore no sign that it's stable. In the other limit, if its carbon can also become graphite with no barrier, which may be too easy, the precursor alone first goes on depositing at 250 °C in rev-vdW-DF2. Only bare C atoms and chains become graphite, so any other fragments can jam the face, and delay that by over 100 K. Near or below the simulated amounts of O*, DFT's layers rebuild the face or react, so their saturation is unsure, and a real face may go on reacting.", "rev-vdW-DF2": 523.0, "r²SCAN+rVV10": 548.0, "optB88-vdW": 523.0}], "agreement": {"margin": 25.0, "all methods": {"on_each_member's_sign": {"agree": 3, "disagree": 0}, "on_each_pair's_order": {"agree": 2, "disagree": 0, "too_close_to_tell": 1}}, "r²SCAN+rVV10 against rev-vdW-DF2": {"on_each_member's_sign": {"agree": 3, "disagree": 0}, "on_each_pair's_order": {"agree": 2, "disagree": 0, "too_close_to_tell": 1}, "mean_difference": 33.3, "mean_absolute_difference_as_percent_of_the_mean_size": 7.0, "mean_absolute_difference_in_changes_between_members_as_percent_of_their_mean_size": 33.3}, "optB88-vdW against rev-vdW-DF2": {"on_each_member's_sign": {"agree": 3, "disagree": 0}, "on_each_pair's_order": {"agree": 2, "disagree": 0, "too_close_to_tell": 1}, "mean_difference": 0.0, "mean_absolute_difference_as_percent_of_the_mean_size": 0.0, "mean_absolute_difference_in_changes_between_members_as_percent_of_their_mean_size": 0.0}}}, {"quantity": "the width of the film's window of self-limited growth up to 400 °C, in K (25 for each temperature in it)", "methods_and_checks": ["Our own mean-field simulations of thermal ALD on one face of the film, every 25 °C from 50 to 650 °C, with rate constants from plane-wave DFT: rev-vdW-DF2's structures and vibrations, and each functional's single points. Doses are 10 Pa of the precursor for 2 s and 100 Pa of each co-reactant for 10 s. optB88-vdW is close kin to rev-vdW-DF2, and RPBE has no dispersion, which can give a molecule a false barrier to landing. The model has only the film's own surface and buries free carbon only where a quantity says so, so it can miss the decomposition that ends a real window. It assumes that by-products never return, so that an uphill cycle can run, that a dose of Si or B limits itself, and that just one layer of a compound film can react in a cycle, and mixes freely. It also assumes that H and a co-reactant's own species don't crowd the precursor's, though in DFT's layers they do. Many windows rest on that, so a note gives rev-vdW-DF2's value with shared crowding where it differs. Each cycle has its own list of steps, whose choice can change a carbon-bearing precursor's growth hundreds of times, and decide whether there is any. A full layer can jam, since a step's products need their whole size in it, which can give a false lack of growth. Growth can be very sensitive to those sizes: making one residue 7% smaller cut one cycle's a hundredfold, and giving fragments that differ only in H their own sizes, in place of one, moved some onsets by over 200 K, in several functionals alike. Growth counts as the film's where it's near its composition, the precursor doesn't go on depositing with its residues, and no one foreign solid stays favoured, with over one atom a nm² of its foreign elements on the face, through all the doses (in unlimited growth, the precursor's) of the last cycle, or of most of the last ones where they swing. One usually is after some dose, so a real film may be impure. Growth doesn't count as self-limited where a longer dose of the precursor, or of a co-reactant with Al or Zn, was found to raise the deposit steeply, to several layers. All four functionals put every checked deposition from a halide, a carbonyl or RuO4 too far uphill, by about half of its enthalpy's mean size, so a lack of growth, or etching, may be false even where they agree. This model missed our pass mark against published processes (70% of each outcome right, and temperatures within 50 K, better than guessing their median and 75% in order). So did an earlier version, whose cases guided its changes. It ran at its own doses, on flat faces, and is fitted to no case, but wasn't built blind to any. Growth counted, self-limited or not, at any temperature that the paper tried, unless one foreign solid stayed favoured. The figures are rev-vdW-DF2's. Its new cases are too few for a pass. Of 6 processes that grew the metal, it grew it in 3, but all of those are just old cases with one more dose. In 6 that grew an oxide or a nitride, it grew no metal, but nothing else either. For 7 precursors, its temperatures of decomposition were a mean 219 K from the published ones (42% of the absolute temperature; +162 K with its sign), or 120 K (23%; +40 K) if their carbon can become graphite, against 85 K for guessing their median. Many of the published ones are only upper bounds, and one is disputed. On the old cases, which are no test of the changes, it grew the metal in 19 of the 24 that did (RPBE in 4, and rev-vdW-DF2 in 2 if every adsorbate crowds every other), and wrongly in 3 of the 11 that didn't. It was off by 78 K (16%; +58 K) in 18 lowest reported temperatures of growth, against 47 K for guessing, and by 267 K (50%; +255 K) in 8 of decomposition, or 126 K (24%; +37 K) with graphite, against 86 K. Temperatures outside 50 to 650 °C count as those ends, and without graphite 9 of the 15 precursors didn't decompose below 650 °C. Most of the processes that grew the metal burn the ligands of Ru, Rh or Ir, and none confirms the model's growth from a chloride, or of a silicide or an aluminide. The model also missed our pass mark on published processes for Co, Cu, Ni, Pt, W and four nitrides, with no silicide or aluminide among them. They were listed beforehand, but the model was then changed after runs on closely related cycles, and a few weren't calculated. In rev-vdW-DF2 it grew the metal in 13 of 15 that did (7 if every adsorbate crowds every other, and 4 in RPBE), though two of those were only a Cu precursor's own decomposition. The count stayed at 13 until more of nitrogen's steps were added, which made it 14, but that came after these results had been seen, so the gain is no test. It grew the metal in just 2 of 12 more that had been set aside as poorer tests. It grew a conducting nitride in 2 of 10 that did, and only from 450 °C. Of 28 that gave an oxide, another nitride or nothing, it wrongly grew the conductor in 11 (4 with that crowding), and nothing in 14. With O₂ or O₃ as the only co-reactant, all 12 processes of Co, Cu, Ni and W really gave oxides, but it gave the metal in 7. It was off by a mean 122 K (23% of the absolute temperature; +89 K with its sign) in 11 lowest reported temperatures of growth, most of all on the nitrides, against 79 K for guessing their median. In 11 temperatures of decomposition, many only bounds and none on Cu or Ni, it was off by 264 K (51%; +264 K), or 135 K (26%; +84 K) with graphite, against 66 K. Those figures count as 650 °C the 2 that didn't grow below that, and the 7 that didn't decompose (1 with graphite)."], "members": [{"member": "Ru(0001)", "note": "With shared crowding, 0 K. The precursor's own deposition leaves 25 K of rev-vdW-DF2's window if its carbon can also become graphite with no barrier. At 300 °C rev-vdW-DF2 favours solid C after Ru(acac)3, by 0.80 eV an atom; and RuO2 after O3, by 0.80 eV an atom. The model keeps such atoms on top, for another dose to remove, so a real film may be less pure, or that solid. The precursor's carbon has no sink in the model's main runs, so any that stays shuts the face, and limits the growth by assumption. A lack of deposition by the precursor alone, or a window's upper end, is therefore no sign that it's stable. In the other limit, if its carbon can also become graphite with no barrier, which may be too easy, the precursor alone first goes on depositing at 175 °C in rev-vdW-DF2. Only bare C atoms and chains become graphite, so any other fragments can jam the face, and delay that by over 100 K. Up to 400 °C the film is etched as RuO4 in only some functionals (350 to 400 °C in RPBE), so that may be their error.", "rev-vdW-DF2": 250.0, "r²SCAN+rVV10": 225.0, "optB88-vdW": 225.0, "RPBE": 0.0}, {"member": "Ru(10-11)", "note": "With shared crowding, 0 K. The precursor's own deposition leaves 0 K of rev-vdW-DF2's window if its carbon can also become graphite with no barrier. At 300 °C rev-vdW-DF2 favours solid C after Ru(acac)3, by 0.55 eV an atom; and RuO2 after O3, by 0.71 eV an atom. The model keeps such atoms on top, for another dose to remove, so a real film may be less pure, or that solid. As the precursor lands, a ligand already lets go of much of its hold on the metal, so its binding includes that, and its first barriers aren't those of the whole molecule. Whether a search finds such a form is partly chance, and can make similar precursors' binding differ by over 2 eV. The precursor's carbon has no sink in the model's main runs, so any that stays shuts the face, and limits the growth by assumption. A lack of deposition by the precursor alone, or a window's upper end, is therefore no sign that it's stable. In the other limit, if its carbon can also become graphite with no barrier, which may be too easy, the precursor alone first goes on depositing at 175 °C in rev-vdW-DF2. Only bare C atoms and chains become graphite, so any other fragments can jam the face, and delay that by over 100 K. RuO3 leaves as fast as its vapour pressure in the model allows at 650 °C in r²SCAN+rVV10. That rate is an upper bound, and the pressure can be several powers of ten off, so any etching, onset or end of growth there is unsure. Up to 400 °C the film is etched as RuO4 in only some functionals (350 to 400 °C in RPBE), so that may be their error. Near or below the simulated amounts of O*, DFT's layers rebuild the face or react, so their saturation is unsure, and a real face may go on reacting.", "rev-vdW-DF2": 250.0, "r²SCAN+rVV10": 225.0, "optB88-vdW": 250.0, "RPBE": 50.0}, {"member": "Ru(10-15)", "note": "With shared crowding, 0 K. The precursor's own deposition leaves 75 K of rev-vdW-DF2's window if its carbon can also become graphite with no barrier. At 300 °C rev-vdW-DF2 favours solid C after Ru(acac)3, by 0.52 eV an atom; and RuO2 after O3, by 0.68 eV an atom. The model keeps such atoms on top, for another dose to remove, so a real film may be less pure, or that solid. In the model all sites are alike, and each fragment and top has the best place that was found, so on this face every site can act as the step's edge, and the terraces have no paths of their own. As the precursor lands, a ligand already lets go of much of its hold on the metal, so its binding includes that, and its first barriers aren't those of the whole molecule. Whether a search finds such a form is partly chance, and can make similar precursors' binding differ by over 2 eV. The precursor's carbon has no sink in the model's main runs, so any that stays shuts the face, and limits the growth by assumption. A lack of deposition by the precursor alone, or a window's upper end, is therefore no sign that it's stable. In the other limit, if its carbon can also become graphite with no barrier, which may be too easy, the precursor alone first goes on depositing at 250 °C in rev-vdW-DF2. Only bare C atoms and chains become graphite, so any other fragments can jam the face, and delay that by over 100 K. RuO2 or RuO3 leaves as fast as its vapour pressure in the model allows at 550 to 650 °C in rev-vdW-DF2; 600 to 650 °C in r²SCAN+rVV10; 525 to 650 °C in optB88-vdW; 400 to 600 °C in RPBE. That rate is an upper bound, and the pressure can be several powers of ten off, so any etching, onset or end of growth there is unsure. Up to 400 °C the film is etched as RuO4 in only some functionals (250 to 400 °C in RPBE), so that may be their error. Near or below the simulated amounts of O*, DFT's layers rebuild the face or react, so their saturation is unsure, and a real face may go on reacting.", "rev-vdW-DF2": 225.0, "r²SCAN+rVV10": 275.0, "optB88-vdW": 200.0, "RPBE": 75.0}], "agreement": {"margin": 25.0, "all methods but RPBE": {"on_each_member's_sign": {"agree": 3, "disagree": 0}, "on_each_pair's_order": {"agree": 0, "disagree": 1, "too_close_to_tell": 2}}, "all methods": {"on_each_member's_sign": {"agree": 2, "disagree": 0, "too_close_to_tell": 1}, "on_each_pair's_order": {"agree": 0, "disagree": 1, "too_close_to_tell": 2}}, "r²SCAN+rVV10 against rev-vdW-DF2": {"on_each_member's_sign": {"agree": 3, "disagree": 0}, "on_each_pair's_order": {"agree": 0, "disagree": 0, "too_close_to_tell": 3}, "mean_difference": 0.0, "mean_absolute_difference_as_percent_of_the_mean_size": 13.8, "mean_absolute_difference_in_changes_between_members_as_percent_of_their_mean_size": null}, "optB88-vdW against rev-vdW-DF2": {"on_each_member's_sign": {"agree": 3, "disagree": 0}, "on_each_pair's_order": {"agree": 0, "disagree": 0, "too_close_to_tell": 3}, "mean_difference": -16.7, "mean_absolute_difference_as_percent_of_the_mean_size": 6.9, "mean_absolute_difference_in_changes_between_members_as_percent_of_their_mean_size": null}, "RPBE against rev-vdW-DF2": {"on_each_member's_sign": {"agree": 2, "disagree": 0, "too_close_to_tell": 1}, "on_each_pair's_order": {"agree": 0, "disagree": 0, "too_close_to_tell": 3}, "mean_difference": -200.0, "mean_absolute_difference_as_percent_of_the_mean_size": 82.8, "mean_absolute_difference_in_changes_between_members_as_percent_of_their_mean_size": null}}}]}